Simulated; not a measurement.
{"formula": "Cs2TiSe2S", "space_group": "P-1", "property": "effective masses", "method": {"name": "r²SCAN+rVV10 without spin–orbit coupling or phonons, as the bare bands' conductivity masses, averaged over each edge's carriers at 300 K", "program": "The DFT code and BoltzTraP2 26.3.1"}, "notes": ["A carrier's mass is the harmonic mean over directions.", "The distance to the next band is the least at one k-point, among the states within 0.1 eV of the edge.", "A density-of-states mass gives the effective density of states at 300 K, and can lie under the conductivity mass where a band isn't parabolic.", "Values are capped at 50 mₑ. A heavier mass is only rough, and the interpolation's noise can make it far too light.", "Coordinates of k are in the reciprocal axes of the conventional cell.", "The remaining notes are on the crystal's structure and ground state.", "The gap in r²SCAN+rVV10 is typically 20 to 30% too narrow, by our tests."], "caution": "Some of these results are doubtful; see the notes after them.", "structure": {"cell": {"a": 7.356, "b": 7.888, "c": 9.12, "alpha": 73.16, "beta": 69.24, "gamma": 65.74}, "sites": [["Cs", "2i", 0.0804, 0.19, 0.1511], ["Cs", "2i", 0.3411, 0.5626, 0.3127], ["Ti", "2i", 0.3777, 0.0507, 0.6726], ["Se", "2i", 0.1696, 0.3541, 0.7268], ["Se", "2i", 0.3909, 0.8282, 0.9044], ["S", "2i", 0.2952, 0.9549, 0.4919]], "relaxed_in": "r²SCAN+rVV10", "starting_structure": "a guess, made by putting other elements into another crystal's structure, and relaxing or resizing it with learned potentials"}, "values": {"electron_mass_mₑ": 13, "electron_masses_by_direction_mₑ": {"along a": 4.8, "at 3° from [01−1]": "over 50", "at 7° from [1−1−1]": "over 50"}, "electron_density_of_states_mass_mₑ": 12, "effective_density_of_conduction_states_at_300_K_per_cm3": 1e+21, "conduction_bottom_at": "Γ", "distance_to_the_next_conduction_band_eV": 0.72, "hole_mass_mₑ": 7.4, "hole_masses_by_direction_mₑ": {"at 20° from b": 4.0, "at 21° from the normal to the ab plane": 8.6, "at 24° from the normal to the bc plane": 24}, "hole_density_of_states_mass_mₑ": 8.2, "effective_density_of_valence_states_at_300_K_per_cm3": 5.9e+20, "valence_top_at": "near k = (0.01, 0.38, 0.31)", "distance_to_the_next_valence_band_eV": 0.03}, "ground_state": {"method": "r²SCAN+rVV10", "program": "dft", "energy_above_hull_meV_per_atom": 31, "magnetic_order": "none"}, "notes_on_the_results": {"notes": ["The conduction band comes within 0.02 eV of its bottom at a point near k = (0.01, 0.38, 0.31) too.", "Electrons, whose edge lies at Γ: 4.83 mₑ along a, 81 at 3° from [01−1] and 220 at 7° from [1−1−1], with a harmonic mean of 13.4. Their band comes within 0.02 eV of that edge at a point near k = (0.01, 0.38, 0.31), where the gap counts as direct. Their density-of-states mass, with all bands and valleys, is 12.0 mₑ. At the edge's own wavevector, the next band lies 0.75 eV higher. Among the states within 0.1 eV of the edge, that vertical distance falls to about 0.72 eV.", "With spin–orbit coupling the conduction bottom is at a point near k = (0, 0.17, 0.17), so the electrons' masses may differ from these."], "on_the_method": {"known_error": "We have no test on bands as narrow as its electrons' and holes', whose masses depend strongly on the functional, and whose real carriers often hop as small polarons."}}, "run_times": {"this_property": ["r²SCAN+rVV10 single point with band energies, 5 runs (12 atoms, 3×3×3 k-mesh): from 9 s (bands at 62 k-points) to 28 s (bands at 320 k-points) on 16 vCPUs (AMD EPYC), summing to 91 s.", "r²SCAN+rVV10 single point with band energies (12 atoms, 3×3×3 k-mesh, bands at 2 k-points): 15 s on 4 vCPUs (Intel Xeon).", "BoltzTraP2, band interpolation and Boltzmann transport (12 atoms, 5 bands, 341 irreducible k-points): 4 s on 4 vCPUs (AMD EPYC).", "Together these used 26 vCPU-minutes."]}}